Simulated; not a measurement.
{"subject": "Diffusion of C along the Σ7 (0001) twist boundary of Ru (hcp)", "series": ["Solutes and the host's own atoms diffusing along the Σ7 (0001) twist boundary of Ru (hcp), in which the moving element changes", "Diffusion of C along grain boundaries of Ru (hcp), in which the boundary changes", "Diffusion of C along the Σ7 (0001) twist boundary of metals, in which the host changes"], "method": "Plane-wave PAW r²SCAN, at a cutoff of 450 eV, with no spin–orbit coupling, zero-point energy, tunnelling or entropy. The periodic cell has 252 sites and one defect, 12.4 Å from its images. Its size is fixed, as are the atoms at its second boundary, 12.9 Å away. The perfect crystal's cell has 96 sites, and meshes that are about as dense. A learned potential proposed the defect's forms and the hops between them, some of several atoms at once, within about 4.5 Å of the boundary. An optimiser of ours then relaxed on r²SCAN's forces the forms that might be lowest, and the forms and saddles of the lowest routes, aiming at 0.03 eV/Å, on 4 k-points and with a Gaussian smearing of 0.25 eV. Those runs had no spin. Hops in which atoms pass from site to site in a ring round the cell were left out. Each relaxed hop was traced from end to end, in steps that move no atom by more than about 1 Å, so a short one may have no points but its ends and its top. No frequencies were calculated. Each energy is a single point on 20 k-points, with a search for lower electronic states, extrapolated from a smearing of 0.15 eV. There the program solves a few k-points and interpolates to the rest, and the search's trials take a coarser mesh. The other methods are such single points on r²SCAN's deciding structures, on 20 k-points, scaled to their own volume of Ru: PBEsol (390 eV, lengths × 0.9954) and RPBE (390 eV, lengths × 1.0116). Lengths, charges and moments are r²SCAN's. A route is a chain of hops that carries C on without end, at least partly along the named direction, and its migration barrier is its highest point over that defect's lowest form. Each activation energy counts from the lowest state in its own cell, so where the boundary binds the mover it can have a higher one than the crystal and still carry more. An activation energy adds the cost of forming that defect from the lowest state of C in the same cell, with the host's atoms taken from or given to the perfect crystal. C was made to travel only as an interstitial.", "known_errors": "In random cases without a gap, a second search, twice as hard and on another potential, changed the easiest direction's value by 0.03 eV on average (2% of the mean value), and by over 0.1 eV in 4 of 32, and the other direction's by 0.02 eV on average (1% of the mean value), and by over 0.1 eV in 3 of 32. In tests, mostly of metals' grain boundaries, a new search in a cell of about twice the area changed the easiest direction's value by 0.15 eV on average (8% of the mean value), and by over 0.1 eV in 7 of 12, and the other direction's by 0.13 eV on average (6% of the mean value), and by over 0.1 eV in 3 of 11. One ordered boundary or interface at 0 K isn't a real one, which is more disordered and has many routes.", "lab_check": "This sort missed its lab check, of activation energies in metals. Differences between guests in one metal were off by 0.41 eV, or 148% of their measured size. Differences between metals' self-diffusion were off by 0.50 eV, or 54% of their measured size. Most guests' measurements are of the triple product, which includes segregation, and were compared with the route's top over the guest in the perfect crystal. The median of three of our higher-energy boundaries stood for a polycrystal. Each was taken in its easiest direction, though a real polycrystal needs the harder ones too.", "clean_boundary": {"method": "r²SCAN", "crystal": "hcp", "sigma": 7, "disorientation_deg": 21.79, "energy_J_m2": 1.159, "excess_volume_A": 0.14, "work_of_separation_J_m2": 4.52, "roomiest_hole_radius_A": 1.98, "roomiest_hole_radius_in_the_bulk_A": 1.89, "repeat_in_coincidence_cells": 1, "found_by": "A search of 5,149 trials on interatomic potentials, ranked by the learned PET-MAD, varied the grains' slide, the boundary's number of atoms and its repeat, at the crystal's composition. r²SCAN relaxed the lowest candidates, and this is the lowest of those that ended soundly, or the simplest that ties with it. Another form lies within 3% of its energy."}, "in_the_perfect_crystal": [{"defect": "C on a site", "searched": {"PET-MAD": {"starts": 5, "forms": 1}, "r²SCAN": {"forms": 1}}, "forms": [{"form": "A", "C": {"neighbours_A": {"Ru": [1.97, 1.97, 1.98, 1.98, 2.21]}, "next_atom_beyond_those_A": 3.15, "Voronoi_volume_A3": 11.5, "from_the_nearest_Ru_site_A": 1.59, "Bader_charge_e": -0.76}, "over_the_lowest_form_eV": {"r²SCAN": 0.0}}], "lowest_form_over_the_lowest_state_of_C_here_eV": {"r²SCAN": 1.9, "PBEsol": 2.12, "RPBE": 1.84}}, {"defect": "C as an interstitial", "searched": {"PET-MAD": {"starts": 23, "forms": 2, "paths": 15}, "r²SCAN": {"forms": 1, "paths": 1, "further_tops_looked_at": 1}}, "forms": [{"form": "A", "C": {"neighbours_A": {"Ru": [2.0, 2.0, 2.0, 2.0, 2.0, 2.0]}, "next_atom_beyond_those_A": 3.34, "Voronoi_volume_A3": 8.0, "Bader_charge_e": -0.9}, "over_the_lowest_form_eV": {"r²SCAN": 0.0}}], "lowest_form_over_the_lowest_state_of_C_here_eV": {"r²SCAN": 0.0, "PBEsol": 0.0, "RPBE": 0.0}, "main_hops": [{"hop": 1, "between_forms": ["A", "A"], "atoms_that_move_A": [["C", 2.13]], "C_at_the_top": {"neighbours_A": {"Ru": [1.83, 1.83, 1.83]}, "next_atom_beyond_those_A": 2.65, "Voronoi_volume_A3": 9.3, "Bader_charge_e": -0.63}, "top_over_its_two_ends_eV": {"r²SCAN": [1.46, 1.46]}, "top_over_the_lowest_form_eV": {"r²SCAN": 1.46}}], "lowest_route_in_any_direction": {"hops_in_a_repeat": 2, "repeat_A": 4.26, "highest_hop": 1, "migration_barrier_eV": {"r²SCAN": 1.46, "PBEsol": 1.58, "RPBE": 1.39}}}], "at_the_boundary": [{"defect": "C on a site", "searched": {"PET-MAD": {"starts": 22, "forms": 7}, "r²SCAN": {"forms": 1}}, "forms": [{"form": "A", "C": {"height_A": 1.94, "neighbours_A": {"Ru": [1.93, 2.03, 2.03, 2.04]}, "next_atom_beyond_those_A": 2.82, "Voronoi_volume_A3": 10.5, "from_the_nearest_Ru_site_A": 0.77, "Bader_charge_e": -0.67}, "host_atoms_well_off_their_sites": 1, "over_the_lowest_form_eV": {"r²SCAN": 0.0}}], "lowest_form_over_the_lowest_state_of_C_here_eV": {"r²SCAN": 1.94, "PBEsol": 2.06, "RPBE": 1.85}}, {"defect": "C as an interstitial", "searched": {"PET-MAD": {"starts": 73, "forms": 18, "paths": 37}, "r²SCAN": {"forms": 3, "paths": 4, "further_tops_looked_at": 1}}, "forms": [{"form": "A", "C": {"height_A": 0.0, "neighbours_A": {"Ru": [1.97, 1.97, 2.06, 2.07, 2.13, 2.13]}, "next_atom_beyond_those_A": 3.21, "Voronoi_volume_A3": 9.1, "Bader_charge_e": -0.86}, "over_the_lowest_form_eV": {"r²SCAN": 0.0}}, {"form": "B", "C": {"height_A": 0.12, "neighbours_A": {"Ru": [1.92, 1.95, 2.0, 2.05, 2.09, 2.37]}, "next_atom_beyond_those_A": 3.04, "Voronoi_volume_A3": 8.8, "Bader_charge_e": -0.85}, "over_the_lowest_form_eV": {"r²SCAN": 0.49}}, {"form": "C", "C": {"height_A": 0.48, "neighbours_A": {"Ru": [1.88, 1.88, 1.88, 1.88]}, "next_atom_beyond_those_A": 2.85, "Voronoi_volume_A3": 9.9, "Bader_charge_e": -0.7}, "over_the_lowest_form_eV": {"r²SCAN": 1.67}}], "lowest_form_over_the_lowest_state_of_C_here_eV": {"r²SCAN": 0.0, "PBEsol": 0.0, "RPBE": 0.0}, "main_hops": [{"hop": 1, "between_forms": ["B", "B"], "atoms_that_move_A": [["C", 1.18]], "C_at_the_top": {"height_A": 0.0, "neighbours_A": {"Ru": [1.93, 1.94, 1.97, 1.97]}, "next_atom_beyond_those_A": 2.39, "Voronoi_volume_A3": 9.0, "Bader_charge_e": -0.81}, "top_over_its_two_ends_eV": {"r²SCAN": [0.18, 0.18]}, "top_over_the_lowest_form_eV": {"r²SCAN": 0.67}}, {"hop": 2, "between_forms": ["A", "B"], "atoms_that_move_A": [["C", 2.21]], "C_at_the_top": {"height_A": 0.03, "neighbours_A": {"Ru": [1.86, 1.88, 2.03, 2.12, 2.19]}, "next_atom_beyond_those_A": 2.55, "Voronoi_volume_A3": 9.0, "Bader_charge_e": -0.82}, "top_over_its_two_ends_eV": {"r²SCAN": [1.3, 0.81]}, "top_over_the_lowest_form_eV": {"r²SCAN": 1.3}}, {"hop": 3, "between_forms": ["C", "B"], "atoms_that_move_A": [["C", 1.76]], "C_at_the_top": {"height_A": 0.27, "neighbours_A": {"Ru": [1.85, 1.86, 1.89]}, "next_atom_beyond_those_A": 2.19, "Voronoi_volume_A3": 9.5, "Bader_charge_e": -0.74}, "top_over_its_two_ends_eV": {"r²SCAN": [0.22, 1.4]}, "top_over_the_lowest_form_eV": {"r²SCAN": 1.89}}], "lowest_route_along_[3-1-20]": {"hops_in_a_repeat": 5, "repeat_A": {"[3-1-20]": 6.19, "[-15-40]": 3.58}, "highest_hop": 3, "migration_barrier_eV": {"r²SCAN": 1.89, "PBEsol": 2.04, "RPBE": 1.77}}, "lowest_route_along_[-15-40]": {"hops_in_a_repeat": 5, "repeat_A": {"[3-1-20]": 6.19, "[-15-40]": 3.58}, "highest_hop": 3, "migration_barrier_eV": {"r²SCAN": 1.89, "PBEsol": 2.04, "RPBE": 1.77}}}], "result": {"in the perfect crystal": {"carried_in_r²SCAN_by": "C as an interstitial", "activation_energy_eV": {"r²SCAN": 1.46, "PBEsol": 1.58, "RPBE": 1.39}}, "along [3-1-20]": {"carried_in_r²SCAN_by": "C as an interstitial", "activation_energy_eV": {"r²SCAN": 1.89, "PBEsol": 2.04, "RPBE": 1.77}}, "along [-15-40]": {"carried_in_r²SCAN_by": "C as an interstitial", "activation_energy_eV": {"r²SCAN": 1.89, "PBEsol": 2.04, "RPBE": 1.77}}, "segregation_energy_eV_negative_if_bound": {"r²SCAN": -1.35, "PBEsol": -1.35, "RPBE": -1.21}, "easiest_top_over_the_lowest_state_in_the_perfect_crystal_eV": {"r²SCAN": 0.54, "PBEsol": 0.69, "RPBE": 0.56}, "easiest_direction_less_the_perfect_crystal_eV": {"r²SCAN": 0.43, "PBEsol": 0.46, "RPBE": 0.37}, "agreement": "The methods agree on the sign. In r²SCAN, PBEsol and RPBE the activation energy is higher along the boundary. They span 0.09 eV, or 20% of the largest.", "with_the_segregation_energy_counted": {"about": "That difference plus the segregation energy is the change in the activation energy of the flux of C, while it's dilute and in equilibrium with the perfect crystal. A strongly bound one soon fills its sites, and then gains less.", "easiest_direction_less_the_perfect_crystal_eV": {"r²SCAN": -0.92, "PBEsol": -0.89, "RPBE": -0.84}, "agreement": "The methods agree on the sign. In r²SCAN, PBEsol and RPBE that flux has a lower activation energy along the boundary. They span 0.08 eV, or 9% of the largest."}, "log10_rates": {"about": "The common logarithm of (kT/h) exp(−E/kT), per second, with that activation energy as E. The prefactor is assumed, and entropies and correlation are left out, so it may be off by a few powers of ten.", "at_100_C": {"easiest direction": {"r²SCAN": -12.6, "PBEsol": -14.7, "RPBE": -11.0, "spread": 3.7}, "perfect crystal": {"r²SCAN": -6.8, "PBEsol": -8.4, "RPBE": -5.9, "spread": 2.5}}, "at_400_C": {"easiest direction": {"r²SCAN": -1.0, "PBEsol": -2.1, "RPBE": -0.1, "spread": 2.0}, "perfect crystal": {"r²SCAN": 2.2, "PBEsol": 1.3, "RPBE": 2.7, "spread": 1.4}}}}, "structures": {"of": "C as an interstitial, at the boundary, relaxed in r²SCAN", "cell_A": [[12.3917, 0.0, 0.0], [-6.1959, 10.7316, 0.0], [0.0, 0.0, 25.8435]], "boundary_at_z_A": 12.92, "symbols": "Ru Ru Ru Ru Ru Ru Ru Ru Ru Ru Ru Ru Ru Ru Ru Ru Ru Ru Ru Ru Ru Ru Ru Ru Ru Ru Ru Ru Ru Ru Ru Ru Ru Ru Ru Ru Ru Ru Ru Ru Ru Ru Ru Ru Ru Ru Ru Ru Ru Ru Ru Ru Ru Ru Ru Ru Ru Ru Ru Ru Ru Ru Ru Ru Ru Ru Ru Ru Ru Ru Ru Ru Ru Ru Ru Ru Ru Ru Ru Ru Ru Ru Ru Ru Ru Ru Ru Ru Ru Ru Ru Ru Ru Ru Ru Ru Ru Ru Ru Ru Ru Ru Ru Ru Ru Ru Ru Ru Ru Ru Ru Ru Ru Ru Ru Ru Ru Ru Ru Ru Ru Ru Ru Ru Ru Ru Ru Ru Ru Ru Ru Ru Ru Ru Ru Ru Ru Ru Ru Ru Ru Ru Ru Ru Ru Ru Ru Ru Ru Ru Ru Ru Ru Ru Ru Ru Ru Ru Ru Ru Ru Ru Ru Ru Ru Ru Ru Ru Ru Ru Ru Ru Ru Ru Ru Ru Ru Ru Ru Ru Ru Ru Ru Ru Ru Ru Ru Ru Ru Ru Ru Ru Ru Ru Ru Ru Ru Ru Ru Ru Ru Ru Ru Ru Ru Ru Ru Ru Ru Ru Ru Ru Ru Ru Ru Ru Ru Ru Ru Ru Ru Ru Ru Ru Ru Ru Ru Ru Ru Ru Ru Ru Ru Ru Ru Ru Ru Ru Ru Ru Ru Ru Ru Ru Ru Ru Ru Ru Ru Ru Ru Ru C", "lowest_form_A": [[2.06, 3.58, 1.09], [-0.6, 4.1, 1.16], [-2.34, 2.05, 1.16], [-3.25, 4.58, 1.16], [0.36, 1.55, 1.19], [1.16, 6.06, 1.19], [4.67, 3.12, 1.19], [-4.67, 3.12, 24.66], [-0.36, 1.55, 24.66], [-1.16, 6.06, 24.66], [2.34, 2.05, 24.69], [3.25, 4.58, 24.69], [0.6, 4.1, 24.69], [-2.06, 3.58, 24.75], [8.26, 7.15, 1.09], [5.6, 7.68, 1.16], [3.85, 5.62, 1.16], [2.94, 8.16, 1.16], [6.56, 5.12, 1.19], [7.35, 9.64, 1.19], [10.87, 6.7, 1.19], [1.52, 6.7, 24.66], [5.83, 5.12, 24.66], [5.04, 9.64, 24.66], [8.54, 5.62, 24.69], [9.45, 8.16, 24.69], [6.8, 7.68, 24.69], [4.13, 7.15, 24.75], [2.06, 10.73, 1.09], [-0.6, 11.26, 1.16], [-2.34, 9.2, 1.16], [-3.25, 11.74, 1.16], [0.36, 8.7, 1.19], [1.16, 13.22, 1.19], [4.67, 10.27, 1.19], [-4.67, 10.27, 24.66], [-0.36, 8.7, 24.66], [-1.16, 13.22, 24.66], [2.34, 9.2, 24.69], [3.25, 11.74, 24.69], [0.6, 11.26, 24.69], [-2.06, 10.73, 24.75], [-4.7, 4.08, 3.25], [-1.16, 1.05, 3.25], [-0.31, 5.63, 3.25], [3.24, 2.57, 3.25], [0.6, 3.09, 3.25], [2.38, 5.12, 3.25], [-2.06, 3.59, 3.29], [2.08, 3.61, 5.36], [-2.35, 2.08, 5.38], [-0.58, 4.12, 5.38], [-3.23, 4.63, 5.38], [0.32, 1.57, 5.38], [1.19, 6.16, 5.39], [4.74, 3.1, 5.38], [-0.28, 5.67, 7.52], [-1.16, 1.07, 7.51], [-4.69, 4.13, 7.53], [2.38, 5.16, 7.54], [0.61, 3.12, 7.53], [3.27, 2.61, 7.53], [-2.04, 3.62, 7.55], [2.1, 3.63, 9.61], [-3.2, 4.67, 9.65], [-0.57, 4.15, 9.66], [-2.34, 2.1, 9.66], [4.74, 3.15, 9.66], [1.2, 6.18, 9.67], [0.32, 1.62, 9.62], [-0.33, 5.7, 11.73], [-1.13, 1.17, 11.73], [-4.63, 4.11, 11.73], [0.61, 3.12, 11.75], [2.37, 5.16, 11.76], [3.3, 2.64, 11.77], [-2.02, 3.62, 11.82], [2.04, 3.51, 14.02], [-2.4, 5.06, 14.08], [-3.28, 2.52, 14.09], [-0.63, 2.97, 14.06], [4.63, 3.95, 14.09], [0.33, 5.53, 14.11], [1.12, 0.98, 14.14], [-0.35, 1.48, 16.18], [-1.2, 6.06, 16.18], [-4.74, 3.02, 16.18], [3.21, 4.54, 16.17], [0.56, 4.01, 16.18], [2.33, 1.99, 16.17], [-2.09, 3.52, 16.22], [2.04, 3.53, 18.28], [-3.27, 2.51, 18.31], [-0.62, 3.02, 18.31], [-2.39, 5.06, 18.3], [1.15, 0.98, 18.33], [0.28, 5.58, 18.32], [4.69, 4.04, 18.32], [-1.19, 6.1, 20.46], [-0.32, 1.51, 20.46], [-4.73, 3.04, 20.45], [3.23, 4.57, 20.47], [0.58, 4.06, 20.47], [2.35, 2.02, 20.46], [-2.08, 3.55, 20.48], [2.06, 3.56, 22.55], [-3.24, 2.54, 22.59], [-0.6, 3.06, 22.59], [-2.38, 5.09, 22.59], [0.31, 5.61, 22.59], [1.16, 1.03, 22.59], [4.7, 4.06, 22.59], [1.49, 7.66, 3.25], [5.03, 4.63, 3.25], [5.89, 9.21, 3.25], [9.44, 6.14, 3.25], [6.8, 6.67, 3.25], [8.57, 8.7, 3.25], [4.14, 7.17, 3.3], [8.28, 7.18, 5.36], [3.85, 5.65, 5.38], [5.62, 7.69, 5.38], [2.97, 8.2, 5.38], [6.51, 5.14, 5.39], [7.39, 9.73, 5.38], [10.93, 6.68, 5.38], [5.92, 9.24, 7.52], [5.04, 4.65, 7.53], [1.5, 7.7, 7.53], [8.58, 8.73, 7.52], [6.81, 6.69, 7.53], [9.46, 6.18, 7.54], [4.16, 7.2, 7.56], [8.29, 7.2, 9.61], [3.0, 8.24, 9.66], [5.64, 7.72, 9.67], [3.86, 5.68, 9.67], [10.94, 6.72, 9.65], [7.41, 9.76, 9.62], [6.54, 5.17, 9.66], [5.91, 9.27, 11.71], [5.09, 4.75, 11.75], [1.57, 7.68, 11.74], [6.82, 6.68, 11.76], [8.63, 8.72, 11.71], [9.48, 6.23, 11.78], [4.18, 7.21, 11.83], [8.25, 7.05, 14.04], [3.8, 8.64, 14.09], [2.92, 6.1, 14.09], [5.56, 6.55, 14.07], [10.83, 7.54, 14.1], [6.38, 9.04, 14.23], [7.31, 4.58, 14.12], [5.84, 5.05, 16.19], [4.96, 9.65, 16.23], [1.45, 6.6, 16.17], [9.41, 8.11, 16.19], [6.76, 7.56, 16.23], [8.53, 5.57, 16.19], [4.1, 7.1, 16.23], [8.24, 7.1, 18.32], [2.92, 6.09, 18.31], [5.57, 6.59, 18.32], [3.8, 8.64, 18.32], [7.35, 4.56, 18.32], [6.46, 9.15, 18.34], [10.89, 7.61, 18.32], [5.0, 9.67, 20.46], [5.88, 5.08, 20.46], [1.46, 6.62, 20.45], [9.43, 8.15, 20.47], [6.77, 7.63, 20.47], [8.54, 5.59, 20.47], [4.11, 7.12, 20.49], [8.25, 7.14, 22.55], [2.95, 6.11, 22.59], [5.6, 6.64, 22.59], [3.82, 8.67, 22.59], [6.5, 9.18, 22.59], [7.36, 4.6, 22.59], [10.9, 7.63, 22.59], [-4.7, 11.24, 3.25], [-1.16, 8.21, 3.25], [-0.31, 12.79, 3.25], [3.24, 9.72, 3.26], [0.6, 10.24, 3.25], [2.38, 12.27, 3.25], [-2.06, 10.75, 3.29], [2.08, 10.76, 5.36], [-2.34, 9.23, 5.38], [-0.57, 11.27, 5.37], [-3.22, 11.78, 5.37], [0.32, 8.72, 5.39], [1.19, 13.31, 5.39], [4.73, 10.25, 5.38], [-0.28, 12.82, 7.52], [-1.15, 8.23, 7.52], [-4.69, 11.29, 7.51], [2.38, 12.3, 7.54], [0.62, 10.27, 7.54], [3.27, 9.75, 7.54], [-2.03, 10.77, 7.53], [2.1, 10.78, 9.62], [-3.17, 11.83, 9.61], [-0.56, 11.3, 9.66], [-2.32, 9.26, 9.65], [4.74, 10.29, 9.66], [1.2, 13.33, 9.66], [0.35, 8.74, 9.67], [-0.32, 12.84, 11.73], [-1.12, 8.32, 11.75], [-4.64, 11.42, 11.61], [0.62, 10.28, 11.76], [2.37, 12.32, 11.76], [3.3, 9.79, 11.78], [-1.98, 10.79, 11.8], [2.05, 10.67, 14.02], [-2.37, 12.22, 14.08], [-3.24, 9.63, 14.14], [-0.65, 10.13, 14.07], [4.61, 11.12, 14.11], [0.32, 12.69, 14.12], [1.1, 8.16, 14.12], [-0.35, 8.63, 16.19], [-1.2, 13.21, 16.18], [-4.75, 10.16, 16.23], [3.2, 11.71, 16.18], [0.56, 11.17, 16.19], [2.32, 9.15, 16.18], [-2.09, 10.68, 16.23], [2.04, 10.69, 18.29], [-3.26, 9.66, 18.32], [-0.62, 10.18, 18.31], [-2.39, 12.22, 18.32], [1.15, 8.14, 18.32], [0.27, 12.73, 18.32], [4.69, 11.2, 18.34], [-1.19, 13.25, 20.46], [-0.32, 8.66, 20.46], [-4.73, 10.2, 20.46], [3.22, 11.73, 20.47], [0.58, 11.21, 20.47], [2.34, 9.17, 20.47], [-2.08, 10.7, 20.48], [2.06, 10.72, 22.55], [-3.24, 9.69, 22.59], [-0.6, 10.22, 22.59], [-2.38, 12.24, 22.59], [0.31, 12.76, 22.59], [1.16, 8.18, 22.59], [4.7, 11.21, 22.59], [1.32, -0.76, 12.92]], "top_of_the_easiest_route_A": [[2.06, 3.58, 1.09], [-0.6, 4.1, 1.16], [-2.34, 2.05, 1.16], [-3.25, 4.58, 1.16], [0.36, 1.55, 1.19], [1.16, 6.06, 1.19], [4.67, 3.12, 1.19], [-4.67, 3.12, 24.66], [-0.36, 1.55, 24.66], [-1.16, 6.06, 24.66], [2.34, 2.05, 24.69], [3.25, 4.58, 24.69], [0.6, 4.1, 24.69], [-2.06, 3.58, 24.75], [8.26, 7.15, 1.09], [5.6, 7.68, 1.16], [3.85, 5.62, 1.16], [2.94, 8.16, 1.16], [6.56, 5.12, 1.19], [7.35, 9.64, 1.19], [10.87, 6.7, 1.19], [1.52, 6.7, 24.66], [5.83, 5.12, 24.66], [5.04, 9.64, 24.66], [8.54, 5.62, 24.69], [9.45, 8.16, 24.69], [6.8, 7.68, 24.69], [4.13, 7.15, 24.75], [2.06, 10.73, 1.09], [-0.6, 11.26, 1.16], [-2.34, 9.2, 1.16], [-3.25, 11.74, 1.16], [0.36, 8.7, 1.19], [1.16, 13.22, 1.19], [4.67, 10.27, 1.19], [-4.67, 10.27, 24.66], [-0.36, 8.7, 24.66], [-1.16, 13.22, 24.66], [2.34, 9.2, 24.69], [3.25, 11.74, 24.69], [0.6, 11.26, 24.69], [-2.06, 10.73, 24.75], [-4.73, 4.08, 3.25], [-1.19, 1.04, 3.25], [-0.34, 5.63, 3.25], [3.22, 2.56, 3.25], [0.57, 3.08, 3.25], [2.35, 5.11, 3.25], [-2.09, 3.58, 3.29], [2.03, 3.59, 5.35], [-2.4, 2.06, 5.37], [-0.63, 4.1, 5.37], [-3.29, 4.61, 5.37], [0.26, 1.54, 5.38], [1.14, 6.14, 5.38], [4.68, 3.08, 5.39], [-0.37, 5.65, 7.49], [-1.26, 1.04, 7.51], [-4.79, 4.1, 7.52], [2.3, 5.13, 7.52], [0.52, 3.08, 7.51], [3.18, 2.57, 7.53], [-2.14, 3.59, 7.53], [1.98, 3.61, 9.59], [-3.33, 4.62, 9.66], [-0.71, 4.14, 9.6], [-2.46, 2.07, 9.64], [4.61, 3.11, 9.68], [1.08, 6.16, 9.62], [0.22, 1.5, 9.58], [-0.46, 5.64, 11.72], [-1.28, 1.07, 11.7], [-4.8, 4.07, 11.72], [0.29, 3.02, 11.57], [2.28, 5.3, 11.69], [3.13, 2.59, 11.79], [-2.17, 3.63, 11.83], [2.3, 3.5, 14.31], [-2.24, 5.09, 14.06], [-3.16, 2.53, 14.08], [-0.5, 3.03, 14.09], [4.81, 4.03, 14.14], [0.47, 5.58, 14.11], [1.27, 1.01, 14.14], [-0.23, 1.51, 16.18], [-1.08, 6.08, 16.19], [-4.63, 3.06, 16.18], [3.37, 4.62, 16.26], [0.66, 4.06, 16.22], [2.46, 1.96, 16.28], [-1.98, 3.56, 16.22], [2.13, 3.56, 18.32], [-3.18, 2.54, 18.3], [-0.53, 3.05, 18.32], [-2.29, 5.09, 18.31], [1.23, 1.0, 18.35], [0.36, 5.61, 18.33], [4.8, 4.06, 18.34], [-1.14, 6.12, 20.46], [-0.26, 1.52, 20.46], [-4.67, 3.06, 20.46], [3.29, 4.59, 20.47], [0.63, 4.08, 20.47], [2.4, 2.03, 20.48], [-2.03, 3.57, 20.49], [2.09, 3.57, 22.55], [-3.22, 2.55, 22.59], [-0.57, 3.07, 22.59], [-2.35, 5.1, 22.59], [0.33, 5.62, 22.59], [1.19, 1.03, 22.6], [4.73, 4.07, 22.6], [1.47, 7.66, 3.25], [5.01, 4.62, 3.25], [5.86, 9.2, 3.25], [9.41, 6.14, 3.25], [6.77, 6.66, 3.25], [8.54, 8.69, 3.25], [4.11, 7.16, 3.29], [8.22, 7.16, 5.36], [3.8, 5.64, 5.37], [5.57, 7.67, 5.38], [2.91, 8.19, 5.37], [6.46, 5.12, 5.39], [7.33, 9.71, 5.38], [10.87, 6.66, 5.38], [5.83, 9.21, 7.52], [4.95, 4.61, 7.51], [1.41, 7.68, 7.51], [8.49, 8.7, 7.53], [6.73, 6.66, 7.53], [9.37, 6.15, 7.53], [4.07, 7.18, 7.54], [8.19, 7.18, 9.62], [2.88, 8.19, 9.65], [5.53, 7.69, 9.66], [3.77, 5.65, 9.62], [10.82, 6.69, 9.66], [7.29, 9.71, 9.64], [6.42, 5.13, 9.66], [5.74, 9.23, 11.74], [4.96, 4.69, 11.73], [1.38, 7.69, 11.71], [6.72, 6.66, 11.75], [8.44, 8.72, 11.78], [9.37, 6.15, 11.76], [4.09, 7.19, 11.84], [8.34, 7.15, 14.02], [3.95, 8.67, 14.07], [3.05, 6.14, 14.13], [5.67, 6.6, 14.09], [11.0, 7.58, 14.11], [6.66, 9.16, 14.1], [7.46, 4.64, 14.12], [5.98, 5.09, 16.2], [5.11, 9.67, 16.19], [1.57, 6.64, 16.2], [9.52, 8.15, 16.17], [6.86, 7.63, 16.18], [8.66, 5.61, 16.19], [4.21, 7.15, 16.24], [8.32, 7.14, 18.29], [3.02, 6.13, 18.34], [5.67, 6.63, 18.32], [3.9, 8.68, 18.32], [7.44, 4.59, 18.32], [6.56, 9.18, 18.32], [10.98, 7.64, 18.32], [5.06, 9.69, 20.46], [5.94, 5.1, 20.46], [1.52, 6.64, 20.47], [9.48, 8.16, 20.47], [6.83, 7.65, 20.47], [8.6, 5.61, 20.47], [4.17, 7.15, 20.49], [8.28, 7.15, 22.55], [2.98, 6.12, 22.6], [5.63, 6.65, 22.59], [3.85, 8.68, 22.59], [6.53, 9.19, 22.59], [7.39, 4.61, 22.59], [10.92, 7.64, 22.59], [-4.73, 11.23, 3.25], [-1.19, 8.2, 3.25], [-0.34, 12.78, 3.25], [3.22, 9.71, 3.25], [0.57, 10.24, 3.25], [2.35, 12.26, 3.25], [-2.09, 10.74, 3.3], [2.02, 10.74, 5.36], [-2.4, 9.21, 5.37], [-0.63, 11.25, 5.38], [-3.28, 11.77, 5.38], [0.26, 8.7, 5.39], [1.13, 13.29, 5.38], [4.67, 10.23, 5.38], [-0.37, 12.8, 7.53], [-1.25, 8.2, 7.52], [-4.77, 11.25, 7.5], [2.29, 12.28, 7.53], [0.53, 10.24, 7.53], [3.17, 9.72, 7.53], [-2.13, 10.75, 7.56], [1.99, 10.76, 9.62], [-3.33, 11.78, 9.68], [-0.68, 11.27, 9.67], [-2.46, 9.23, 9.65], [4.62, 10.24, 9.65], [1.08, 13.29, 9.66], [0.22, 8.73, 9.66], [-0.49, 12.8, 11.76], [-1.26, 8.28, 11.73], [-4.81, 11.21, 11.72], [0.51, 10.26, 11.75], [2.24, 12.28, 11.78], [3.17, 9.71, 11.76], [-2.15, 10.78, 11.82], [2.14, 10.73, 14.02], [-2.25, 12.22, 14.1], [-3.16, 9.68, 14.08], [-0.52, 10.17, 14.09], [4.78, 11.18, 14.11], [0.47, 12.74, 14.1], [1.27, 8.2, 14.12], [-0.22, 8.66, 16.18], [-1.08, 13.25, 16.21], [-4.63, 10.2, 16.19], [3.32, 11.73, 16.18], [0.66, 11.21, 16.18], [2.45, 9.19, 16.2], [-1.98, 10.7, 16.23], [2.12, 10.72, 18.29], [-3.18, 9.68, 18.31], [-0.53, 10.2, 18.32], [-2.28, 12.24, 18.33], [1.24, 8.17, 18.32], [0.37, 12.76, 18.32], [4.78, 11.22, 18.32], [-1.13, 13.27, 20.48], [-0.26, 8.68, 20.46], [-4.68, 10.21, 20.46], [3.28, 11.74, 20.47], [0.63, 11.23, 20.47], [2.4, 9.19, 20.47], [-2.02, 10.72, 20.49], [2.09, 10.73, 22.55], [-3.22, 9.7, 22.59], [-0.57, 10.22, 22.59], [-2.35, 12.25, 22.59], [0.34, 12.77, 22.59], [1.19, 8.19, 22.59], [4.73, 11.22, 22.59], [1.55, 3.85, 12.66]]}, "run_times": ["search for forms and paths on the learned potential PET-MAD, 12 runs (96 to 253 atoms): 2 to 480 s each on 8 vCPUs (AMD EPYC, Intel Xeon).", "search for forms and paths on the learned potential PET-MAD (253 atoms): 1,952 s on 16 vCPUs (AMD EPYC).", "r²SCAN relaxations of forms, paths and saddles in the DFT code, 8 runs (252 to 253 atoms): 711 to 5,581 s each on 16 vCPUs (AMD EPYC, Intel Xeon).", "r²SCAN single point, with a search for lower electronic states, in the DFT code, 7 runs (252 to 253 atoms): 83 to 104 s each on one H100.", "PBEsol stresses of the perfect crystal, for its lattice, in the DFT code (2 atoms): 13 s on 16 vCPUs (AMD EPYC).", "PBEsol single point, with a search for lower electronic states, in the DFT code, 4 runs (252 to 253 atoms): 50 to 53 s each on one H100.", "RPBE stresses of the perfect crystal, for its lattice, in the DFT code (2 atoms): 13 s on 16 vCPUs (AMD EPYC).", "RPBE single point, with a search for lower electronic states, in the DFT code, 4 runs (252 to 253 atoms): 45 to 53 s each on one H100.", "r²SCAN single point, with a search for lower electronic states, in the DFT code (252 atoms): 91 s on one H200.", "r²SCAN relaxations of forms, paths and saddles in the DFT code, 3 runs (96 to 97 atoms): 268 to 1,624 s each on 8 vCPUs (AMD EPYC, Intel Xeon).", "r²SCAN single point, with a search for lower electronic states, in the DFT code, 4 runs (96 to 97 atoms): 676 to 835 s each on 8 vCPUs (AMD EPYC).", "PBEsol single point, with a search for lower electronic states, in the DFT code, 4 runs (96 to 97 atoms): 264 to 1,004 s each on 8 vCPUs (AMD EPYC, Intel Xeon).", "RPBE single point, with a search for lower electronic states, in the DFT code, 4 runs (96 to 97 atoms): 291 to 504 s each on 8 vCPUs (AMD EPYC, Intel Xeon)."]}